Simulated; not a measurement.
{"title": "Ordered monolayers of R–PO(OH)₂ (R = ethyl) on bare Cu₂O(111)", "method": "Plane-wave PAW DFT in VASP 6.6.1, at 0 K with no vibrations. rev-vdW-DF2 relaxed the structures, and r²SCAN+rVV10, optB88-vdW and BEEF-vdW are single points on those. The three vdW-DFs use VASP's recommended PAW datasets at 500 eV, and r²SCAN+rVV10 harder ones at 600 eV. The single points have real-space projectors, a dipole correction and on a metal a finer mesh of k-points than the relaxations. Smearing is Gaussian, of 0.15 eV on a metal and otherwise 0.03, and energies are extrapolated to none. At each density, rigid molecules with extended chains were packed from random starts, the learned potential PET-MAD-S with D3 relaxed and varied the best of those, and DFT relaxed the lowest few. The free molecule is the lowest of up to four conformers, with its chain extended. A second search on the potential began from the lowest arrangements of the heads and their protons that it had found with ethyl tails.", "known_errors": "This kind of calculation missed our marks against measured monolayers, each of which was compared at its measured density, or else at the one with the lowest energy per molecule. For 33 layers the change of work function was off by 0.5 to 0.6 eV (69 to 87%, by the functional), mostly too negative, which is about as poor as guessing one value. Only 8 of those were measured from a clean face, and there rev-vdW-DF2 was off by 0.4 eV (56%). The tilts of 22 were off by 23° (109%), mostly too large. The thicknesses of 13 were off by 18%, and the densities of 18 by 19%, both mostly too small. The energies are unchecked. A second, harder search of 55 random layers found a packing over 0.1 eV lower for 3 of them, by up to 0.3 eV (16%). It moved their changes of work function, which depend strongly on the packing, by about 0.14 eV (12%) on average, and by up to 1.6 eV. Finer k-points moved 16 layers' energies by at most 0.02 eV (0.3% on average). The layer is a perfect crystal with at most three molecules in its cell, on a flat face. So small a cell can space the heads unevenly, which overstates a layer's crowding. A real layer has disordered chains, domains and pinholes, and may rebuild the face, as thiolates do on Cu, Ag and Au by binding adatoms. The search started from the stated form of the head, with acidic protons free to move, so another form may be lower. No barrier to forming the layer, or to its falling apart, was calculated. The energies leave out the entropy that a gas loses on binding, and any solvent, so they don't by themselves say which density forms. ", "face": {"name": "bare Cu₂O(111)", "made": "The slab was cut from the bulk crystal, with 4 trilayers, of which the lowest 2 are held. Its back is bare and relaxed. It keeps the lattice constants of r²SCAN+rVV10, and was relaxed again in each layer's own cell.", "reference": "In some cells the clean face takes another form, which in rev-vdW-DF2 lowers its energy by 0.13 eV per nm², and changes its work function by -0.13 eV. The energies and changes of work function all count from that form, whose gain per area and vacuum level are from runs in one such cell.", "caveat": "This is the stoichiometric face, whose singly bonded Cu have sunk sideways, 1.6 Å from their sites, and move easily. A face without them may be more stable, and wasn't tried."}, "molecule": {"formula": "C₂H₇O₃P", "smiles": "OP(=O)(O)CC", "R": "ethyl"}, "equation": "R–PO(OH)₂ → RPO₃H* + H*", "notation": "* marks what is on the face, and a negative energy is downhill from the clean face and the gas. The H* is on one of the face's anions. A tilt is from the face's normal, and the thickness runs from the clean face's highest atom to each molecule's highest, both other than H, and is averaged over the cell's molecules. The change of work function is that of the vacuum level over the face, against that under the slab. It leaves out band bending.", "layers": [{"molecules_per_nm²": 4.84, "area_per_molecule_Å²": 20.7, "molecules_in_the_cell": 3, "k_points": "2×3", "energy_of_the_equation_per_molecule_eV": {"rev-vdW-DF2": -2.07, "r²SCAN+rVV10": -2.27, "optB88-vdW": -2.27, "BEEF-vdW": -1.62}, "energy_per_area_in_rev-vdW-DF2_eV_per_nm²": -10.0, "change_of_work_function_eV": {"rev-vdW-DF2": -1.16, "r²SCAN+rVV10": -1.15, "optB88-vdW": -1.15, "BEEF-vdW": -0.99}, "thickness_Å": 5.2, "each_molecule's_bonds_to_the_face_Å": ["none", "O–Cu 1.85", "O–Cu 1.89"], "packings_relaxed_with_the_potential": 480, "DFT's_other_packings_above_it_eV_per_molecule": [0.03, 0.11, 0.16, 0.24], "notes_on_the_results": {"doubts": ["Not every molecule has a bond to the face, going by distances.", "Protons moved as it relaxed. In each cell the molecules have given 2 to the face, where by the equation they give 3. The values are of the relaxed structure.", "One of the face's Cu has moved by 0.9 Å under the layer, and the values include that change of the face."]}}, {"molecules_per_nm²": 3.23, "area_per_molecule_Å²": 31.0, "molecules_in_the_cell": 1, "k_points": "3×3", "energy_of_the_equation_per_molecule_eV": {"rev-vdW-DF2": -2.25, "r²SCAN+rVV10": -2.44, "optB88-vdW": -2.44, "BEEF-vdW": -1.98}, "energy_per_area_in_rev-vdW-DF2_eV_per_nm²": -7.2, "change_of_work_function_eV": {"rev-vdW-DF2": -0.89, "r²SCAN+rVV10": -0.88, "optB88-vdW": -0.89, "BEEF-vdW": -0.75}, "thickness_Å": 4.1, "each_molecule's_bonds_to_the_face_Å": ["O–Cu 1.85"], "packings_relaxed_with_the_potential": 213, "DFT's_other_packings_above_it_eV_per_molecule": [0.05, 0.31], "notes_on_the_results": {"doubts": ["One of the face's Cu has moved by 1.5 Å under the layer, and the values include that change of the face."]}}], "between_the_densities": {"molecules_per_nm²_with_the_lowest_energy_per_molecule": {"rev-vdW-DF2": 3.23, "r²SCAN+rVV10": 3.23, "optB88-vdW": 3.23, "BEEF-vdW": 3.23}, "one_density_is_within_0.05_eV_of_the_lowest_in_every_method": true, "energy_of_each_added_molecule_eV": {"from 3.23 to 4.84 per nm²": {"rev-vdW-DF2": -1.7, "r²SCAN+rVV10": -1.9, "optB88-vdW": -1.9, "BEEF-vdW": -0.9}}, "note": "An added molecule's energy is a small difference between two layers, which magnifies their errors several times."}, "structure_of_one_layer": {"molecules_per_nm²": 3.23, "cell_Å": [[2.991, -5.181, 0.0], [2.991, 5.181, 0.0], [0.0, 0.0, 36.0]], "atoms_Å": ["O 3.50 1.74 1.00 held", "Cu 0.98 -0.50 2.22 held", "Cu 2.12 2.66 1.72 held", "Cu 1.95 -2.58 1.63 held", "Cu 3.38 0.08 1.69 held", "O 3.50 -1.71 2.11 held", "O 2.84 -4.79 3.47 held", "Cu 3.04 -1.50 3.91 held", "Cu 4.33 1.22 4.16 held", "Cu 1.33 1.23 4.21 held", "Cu 2.77 3.87 4.25 held", "O 2.84 2.11 4.84 held", "O 2.76 -1.35 5.78", "Cu 2.80 2.11 6.67", "Cu 1.29 -0.49 6.55", "Cu 4.25 -0.50 6.55", "Cu 2.77 -3.06 6.56", "O 5.76 0.38 7.25", "O 2.74 2.13 8.51", "Cu 2.64 5.57 9.11", "Cu 4.16 -2.16 8.91", "Cu 4.25 3.01 9.10", "Cu 2.71 0.35 8.97", "O 2.75 -1.32 9.80", "O 0.66 4.24 12.05", "P 2.04 4.87 12.12", "O 2.49 5.75 10.95", "O 3.09 3.64 12.29", "C 2.19 5.88 13.61", "C 3.61 6.40 13.85", "H 4.02 3.92 12.18", "H 1.83 5.26 14.45", "H 1.47 6.71 13.48", "H 4.32 5.57 14.00", "H 3.64 7.03 14.75", "H 3.96 7.00 13.00", "H 3.09 -1.20 10.83"]}, "run_times": ["rev-vdW-DF2 relaxation of a molecule in VASP, with the learned potential PET-MAD-S choosing the steps, 4 runs (13 atoms): 267 to 463 s each on 32 vCPUs (AMD EPYC, Intel Xeon).", "single points of a molecule in VASP, in rev-vdW-DF2, optB88-vdW, BEEF-vdW (13 atoms): 203 s on 32 vCPUs (Intel Xeon).", "single points of a molecule in VASP, in r²SCAN+rVV10 (13 atoms): 279 s on 32 vCPUs (AMD EPYC).", "search over packings with the learned potential PET-MAD-S and D3, 10 runs (87 atoms): 725 to 2,077 s each on 32 vCPUs (AMD EPYC, Intel Xeon).", "rev-vdW-DF2 relaxation in VASP, with the learned potential PET-MAD-S choosing the steps, 5 runs (87 atoms): 500 to 2,140 s each on 32 vCPUs (AMD EPYC, Intel Xeon).", "rev-vdW-DF2 relaxation in VASP, with the learned potential PET-MAD-S choosing the steps, 7 runs (24 to 48 atoms): 907 to 4,913 s each on 16 vCPUs (AMD EPYC, Intel Xeon).", "single points in VASP, in rev-vdW-DF2, optB88-vdW, BEEF-vdW (87 atoms): 844 s on 32 vCPUs (AMD EPYC).", "single points in VASP, in r²SCAN+rVV10, 4 runs (24 to 87 atoms): 270 to 1,072 s each on 32 vCPUs (AMD EPYC).", "single points in VASP, in rev-vdW-DF2, with spin (87 atoms): 829 s on 32 vCPUs (AMD EPYC).", "single points in VASP, in rev-vdW-DF2, optB88-vdW, BEEF-vdW, 3 runs (24 to 48 atoms): 620 to 1,577 s each on 16 vCPUs (AMD EPYC).", "search over packings with the learned potential PET-MAD-S and D3, 10 runs (37 atoms): 209 to 306 s each on 16 vCPUs (AMD EPYC, Intel Xeon).", "single points in VASP, in rev-vdW-DF2, with spin (37 atoms): 480 s on 16 vCPUs (AMD EPYC)."]}